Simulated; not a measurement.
{"material": "F-43m InAs(110) on Pbcn AlTaO₄(010)", "family": "junctions of semiconductors and insulators", "design": {"substrate": "AlTaO4", "film": "InAs", "fit": 1}, "method": "One abrupt interface between two stoichiometric slabs in vacuum, at 0 K, with the film strained to the substrate. Indices are on the axes of each space group's standard setting. Each crystal was relaxed beforehand in r²SCAN+rVV10 in VASP. The learned potential PET-MAD ranked its faces and endings, and with D3 chose the arrangement, and but for magnetic metals and some other magnets set the film's thinning and inner displacements and each slab's far face, which DFT holds as they are. r²SCAN+rVV10 in our DFT code (PAW, 480 eV, dipole correction) relaxed up to 6 Å on each side of the interface, and the same atoms of each slab alone, for up to three pairs of endings. The values are those of the pair with the highest work of separation less the cost of its two cuts, which is the potential's less what the bare slabs gain in DFT. Band edges are those of the unstrained bulk crystals in HSE06, plus any spin–orbit shift from r²SCAN in VASP, lined up by the atoms' potentials in each slab's middle, and followed to the interface along any field there.", "check_against_measurements": {"summary": "The valence offsets were compared with published measurements on 103 pairs, whatever face was measured, and the conduction offsets on 40, many of them derived from measured gaps. They were 0.91 and 0.93 eV off (root mean square). Half of the valence offsets were within 0.38 eV, but 19 missed by over 1 eV, and the worst by 3.9 eV. Sorted afterwards, those with a face that is said to be made neutral by a partly filled plane, or with a warning of a field, did no better than predicting no change, and those with a gap of over 6 eV were about 1.2 eV off. The work and the dipole are unchecked. About a fifth of the library was added after this comparison: most of its magnets, ordered alloys and semimetals, every crystal of over 24 atoms, and those with Pr, Nd or a noble gas.", "properties": {"valence offset": {"bar": "missed, with a mean error in a change of 0.92 eV, against a bar of 0.35 and 1.76 for predicting no change", "least_change_taken_as_resolved": "0.95 eV"}, "conduction offset": {"bar": "missed, with a mean error in a change of 0.70 eV, against a bar of 0.35 and 1.42 for predicting no change", "least_change_taken_as_resolved": "0.95 eV"}}}, "known_limit": "Our DFT code often warns that a k-mesh, which is shifted off Γ, lacks the crystal's symmetry. For 107 bulk crystals with that warning, the HSE06 gaps were within 0.1 eV of VASP's. Its effect on the slabs is untested.", "warnings": ["Nothing tests how far the two crystals would react in time, or whether this interface could be grown. Other faces, endings or oxygen contents can give very different values."], "caution": "Some of these results are doubtful; see the notes after them.", "substrate": {"formula": "AlTaO4", "space_group": "Pbcn", "lattice_lengths_A": [4.462, 11.259, 4.749], "face": "(010)", "cells_in_the_ending": 1, "outer_planes_before_relaxing": "AlO₂, TaO₂ at 1.4 Å, TaO₂ at 2.9 Å", "on_the_relaxed_bare_face": "each element's outermost atom lies at a depth of 0.0 Å for O, 0.4 Å for Al and 1.2 Å for Ta", "hse06_gap_eV": 4.98, "r2scan_rvv10_gap_without_spin_orbit_coupling_eV": 3.94, "spin_orbit_coupling_included": true, "bare_ionisation_energy_eV": 7.74, "bare_electron_affinity_eV": 2.76}, "film": {"formula": "InAs", "space_group": "F-43m", "lattice_lengths_A": [6.088, 6.088, 6.088], "face": "(110)", "cells_in_the_ending": 1, "outer_planes_before_relaxing": "InAs, InAs at 2.2 Å", "on_the_relaxed_bare_face": "each element's outermost atom lies at a depth of 0.0 Å for As and 0.7 Å for In", "note": "The lattice lengths are the unstrained crystal's, and the bare levels the strained film's.", "hse06_gap_eV": 0.29, "r2scan_rvv10_gap_without_spin_orbit_coupling_eV": 0.12, "spin_orbit_coupling_included": true, "bare_ionisation_energy_eV": 5.22, "bare_electron_affinity_eV": 4.93}, "fit": "3 cells of InAs(110) on 4 of AlTaO₄(010), with [1-10] along [100], in 84.8 Å² and 258 atoms; the film is strained by +4.0% and +3.7% in the plane and −2.6% along its normal", "values": {"valence_offset_eV": 2.63, "conduction_offset_eV": -2.06, "work_of_separation_J_per_m2": 0.57, "shortest_distance_across_A": 2.29, "interface_dipole_eV": 0.12, "alignment": "straddling (type I), with the lower conduction edge in InAs and the higher valence edge in InAs"}, "standard_errors": {}, "definitions": {"valence_offset_eV": "The film's valence edge less the substrate's.", "conduction_offset_eV": "The film's conduction edge less the substrate's.", "work_of_separation_J_per_m2": "The energy to part the interface into two relaxed slabs, with the film still strained.", "shortest_distance_across_A": "The shortest distance between an atom of the substrate and one of the film.", "interface_dipole_eV": "How far joining raises the film's levels against the substrate's, from where a common vacuum level puts them."}, "search": ["the learned potential PET-MAD, with D3's dispersion, relaxed 32 placings, and has a work of separation of 0.62 J/m² for this one", "AlTaO₄ ends, before relaxing and in one cell of its face, in AlO₂, TaO₂ at 1.4 Å, TaO₂ at 2.9 Å", "InAs ends, before relaxing and in one cell of its face, in InAs, InAs at 2.2 Å"], "other_endings": [], "bonding": "shortest distance across 2.29 Å (In–O, the film's atom first); contacts within 1.17 times their covalent radii and 0.7 Å of both atoms' shortest: In–O 3.5 per nm² at 2.29–2.42 Å, As–Al 3.5 per nm² at 2.49–2.69 Å", "structure": {"cell_A": [[4.462, 0.0, 0.0], [0.0, 18.995, 0.0], [0.0, 0.0, 57.6]], "symbols": "O O Al Ta O O O O Ta Al O O O O Al Ta O O O O Ta Al O O O O Al Ta O O O O Ta Al O O O O Al Ta O O O O Ta Al O O O O Al Ta O O O O Ta Al O O O O Al Ta O O O O Ta Al O O O O Al Ta O O O O Ta Al O O O O Al Ta O O O O Ta Al O O O O Al Ta O O O O Ta Al O O O O Al Ta O O O O Ta Al O O O O Al Ta O O O O Ta Al O O O O Al Ta O O O O Ta Al O O O O Al Ta O O O O Ta Al O O O O Al Ta O O O O Ta Al O O O O Al Ta O O O O Ta Al O O O O Al Ta O O O O Ta Al O O In As In As In As In As In As In As In As In As In As In As In As In As In As In As In As In As In As In As In As In As In As In As In As In As In As In As In As In As In As In As In As In As In As", "substrate_atoms": 192, "positions_from_the_learned_potential_A": [[1.18, 4.62, 6.53], [3.28, 2.5, 6.53], [0.0, 1.19, 6.89], [2.23, 3.56, 7.71], [0.96, 2.09, 8.07], [3.5, 0.29, 8.07], [1.24, 4.4, 9.45], [3.22, 2.72, 9.45], [4.46, 1.19, 9.75], [2.23, 3.56, 10.82], [1.19, 2.02, 10.96], [3.27, 0.36, 10.96], [3.27, 2.74, 12.24], [1.19, 4.39, 12.24], [2.23, 1.19, 12.32], [0.0, 3.56, 13.49], [3.24, 0.39, 13.7], [1.22, 1.99, 13.7], [3.45, 2.76, 15.11], [1.01, 4.36, 15.11], [2.23, 1.19, 15.33], [0.0, 3.56, 16.49], [3.42, 0.36, 16.58], [1.04, 2.01, 16.58], [1.04, 4.39, 17.86], [3.42, 2.74, 17.86], [0.0, 1.19, 17.95], [2.23, 3.56, 19.12], [1.01, 1.99, 19.33], [3.45, 0.39, 19.33], [1.22, 4.36, 20.74], [3.24, 2.76, 20.74], [0.0, 1.19, 20.96], [2.23, 3.56, 22.12], [1.19, 2.01, 22.21], [3.27, 0.36, 22.21], [3.25, 2.74, 23.52], [1.16, 4.38, 23.51], [2.23, 1.17, 23.61], [4.44, 3.56, 24.74], [3.2, 0.37, 25.02], [1.22, 2.04, 24.99], [3.51, 2.72, 26.44], [0.86, 4.53, 26.38], [2.16, 1.27, 26.68], [0.0, 3.68, 27.72], [3.15, 0.24, 27.96], [1.17, 2.28, 27.93], [1.18, 9.37, 6.53], [3.28, 7.25, 6.53], [0.0, 5.94, 6.89], [2.23, 8.31, 7.71], [0.96, 6.83, 8.07], [3.5, 5.04, 8.07], [1.24, 9.15, 9.45], [3.22, 7.47, 9.45], [4.46, 5.94, 9.75], [2.23, 8.31, 10.82], [1.19, 6.77, 10.96], [3.27, 5.1, 10.96], [3.27, 7.49, 12.24], [1.19, 9.13, 12.24], [2.23, 5.94, 12.32], [0.0, 8.31, 13.49], [3.24, 5.14, 13.7], [1.22, 6.74, 13.7], [3.45, 7.51, 15.11], [1.01, 9.11, 15.11], [2.23, 5.94, 15.33], [0.0, 8.31, 16.49], [3.42, 5.11, 16.58], [1.04, 6.76, 16.58], [1.04, 9.13, 17.86], [3.42, 7.49, 17.86], [0.0, 5.94, 17.95], [2.23, 8.31, 19.12], [1.01, 6.74, 19.33], [3.45, 5.14, 19.33], [1.22, 9.11, 20.74], [3.24, 7.51, 20.74], [0.0, 5.94, 20.96], [2.23, 8.31, 22.12], [1.19, 6.76, 22.21], [3.27, 5.11, 22.21], [3.27, 7.47, 23.46], [1.21, 9.15, 23.46], [2.22, 5.92, 23.56], [0.01, 8.33, 24.63], [3.17, 5.13, 24.97], [1.22, 6.77, 24.91], [3.57, 7.42, 26.34], [1.04, 9.15, 26.27], [2.2, 5.99, 26.56], [0.09, 8.34, 27.51], [3.09, 4.92, 27.75], [1.32, 7.12, 27.99], [1.18, 14.12, 6.53], [3.28, 12.0, 6.53], [0.0, 10.69, 6.89], [2.23, 13.06, 7.71], [0.96, 11.58, 8.07], [3.5, 9.79, 8.07], [1.24, 13.9, 9.45], [3.22, 12.22, 9.45], [4.46, 10.68, 9.75], [2.23, 13.06, 10.82], [1.19, 11.52, 10.96], [3.27, 9.85, 10.96], [3.27, 12.24, 12.24], [1.19, 13.88, 12.24], [2.23, 10.68, 12.32], [0.0, 13.06, 13.49], [3.24, 9.88, 13.7], [1.22, 11.48, 13.7], [3.45, 12.26, 15.11], [1.01, 13.86, 15.11], [2.23, 10.68, 15.33], [0.0, 13.06, 16.49], [3.42, 9.86, 16.58], [1.04, 11.51, 16.58], [1.04, 13.88, 17.86], [3.42, 12.24, 17.86], [0.0, 10.68, 17.95], [2.23, 13.06, 19.12], [1.01, 11.48, 19.33], [3.45, 9.88, 19.33], [1.22, 13.86, 20.74], [3.24, 12.26, 20.74], [0.0, 10.68, 20.96], [2.23, 13.06, 22.12], [1.19, 11.51, 22.21], [3.27, 9.86, 22.21], [3.3, 12.25, 23.5], [1.2, 13.89, 23.52], [2.24, 10.71, 23.58], [0.03, 13.04, 24.74], [3.28, 9.85, 24.91], [1.28, 11.51, 24.97], [3.57, 12.12, 26.39], [0.91, 13.91, 26.47], [2.35, 10.6, 26.66], [0.02, 12.92, 27.71], [3.37, 9.58, 27.92], [1.31, 11.61, 27.76], [1.18, 18.87, 6.53], [3.28, 16.75, 6.53], [0.0, 15.43, 6.89], [2.23, 17.81, 7.71], [0.96, 16.33, 8.07], [3.5, 14.54, 8.07], [1.24, 18.65, 9.45], [3.22, 16.97, 9.45], [4.46, 15.43, 9.75], [2.23, 17.81, 10.82], [1.19, 16.26, 10.96], [3.27, 14.6, 10.96], [3.27, 16.98, 12.24], [1.19, 18.63, 12.24], [2.23, 15.43, 12.32], [0.0, 17.81, 13.49], [3.24, 14.63, 13.7], [1.22, 16.23, 13.7], [3.45, 17.01, 15.11], [1.01, 18.61, 15.11], [2.23, 15.43, 15.33], [0.0, 17.81, 16.49], [3.42, 14.61, 16.58], [1.04, 16.26, 16.58], [1.04, 18.63, 17.86], [3.42, 16.98, 17.86], [0.0, 15.43, 17.95], [2.23, 17.81, 19.12], [1.01, 16.23, 19.33], [3.45, 14.63, 19.33], [1.22, 18.61, 20.74], [3.24, 17.01, 20.74], [0.0, 15.43, 20.96], [2.23, 17.81, 22.12], [1.19, 16.26, 22.21], [3.27, 14.61, 22.21], [3.27, 16.99, 23.54], [1.17, 18.63, 23.54], [2.24, 15.43, 23.62], [4.45, 17.81, 24.78], [3.22, 14.59, 25.01], [1.24, 16.25, 25.02], [3.51, 16.93, 26.48], [0.89, 18.73, 26.46], [2.23, 15.4, 26.7], [0.01, 17.81, 27.75], [3.16, 14.29, 28.05], [1.19, 16.38, 27.85], [2.45, 0.32, 50.36], [0.22, 18.06, 51.07], [0.23, 16.58, 48.86], [2.46, 15.07, 48.77], [2.46, 0.73, 46.66], [0.23, 18.18, 46.71], [0.22, 16.58, 44.59], [2.45, 15.05, 44.59], [2.46, 13.41, 42.49], [0.22, 18.21, 42.49], [0.22, 16.58, 40.4], [2.45, 15.05, 40.4], [2.46, 0.75, 38.3], [0.22, 18.21, 38.3], [0.22, 16.58, 36.2], [2.45, 15.05, 36.2], [2.45, 0.74, 34.16], [0.22, 18.29, 34.24], [0.29, 16.67, 32.2], [2.5, 15.26, 32.22], [2.62, 0.59, 30.14], [0.37, 18.26, 30.16], [2.45, 12.98, 50.36], [0.22, 11.73, 51.07], [0.23, 10.25, 48.86], [2.46, 8.74, 48.77], [2.46, 13.4, 46.66], [0.23, 11.85, 46.71], [0.22, 10.24, 44.59], [2.45, 8.71, 44.59], [2.46, 7.08, 42.49], [0.22, 11.88, 42.49], [0.22, 10.24, 40.4], [2.45, 8.71, 40.4], [2.46, 13.41, 38.3], [0.22, 11.88, 38.3], [0.22, 10.24, 36.2], [2.45, 8.71, 36.2], [2.48, 13.36, 34.1], [0.24, 11.79, 34.02], [0.24, 10.24, 31.78], [2.45, 8.64, 31.71], [2.39, 13.78, 30.1], [0.11, 12.39, 30.16], [2.45, 6.65, 50.36], [0.22, 5.39, 51.07], [0.23, 3.92, 48.86], [2.46, 2.4, 48.77], [2.46, 7.06, 46.66], [0.23, 5.52, 46.71], [0.22, 3.91, 44.59], [2.45, 2.38, 44.59], [2.46, 0.75, 42.49], [0.22, 5.55, 42.49], [0.22, 3.91, 40.4], [2.45, 2.38, 40.4], [2.46, 7.08, 38.3], [0.22, 5.55, 38.3], [0.22, 3.91, 36.2], [2.45, 2.38, 36.2], [2.45, 7.17, 34.02], [0.22, 5.62, 34.15], [0.21, 3.8, 32.24], [2.45, 2.36, 32.11], [2.31, 6.46, 30.02], [0.15, 5.02, 30.0]], "relaxed_positions_A": [[1.18, 4.62, 6.53], [3.28, 2.5, 6.53], [0.0, 1.19, 6.89], [2.23, 3.56, 7.71], [0.96, 2.09, 8.07], [3.5, 0.29, 8.07], [1.24, 4.4, 9.45], [3.22, 2.72, 9.45], [4.46, 1.19, 9.75], [2.23, 3.56, 10.82], [1.19, 2.02, 10.96], [3.27, 0.36, 10.96], [3.27, 2.74, 12.24], [1.19, 4.39, 12.24], [2.23, 1.19, 12.32], [0.0, 3.56, 13.49], [3.24, 0.39, 13.7], [1.22, 1.99, 13.7], [3.45, 2.76, 15.11], [1.01, 4.36, 15.11], [2.23, 1.19, 15.33], [0.0, 3.56, 16.49], [3.42, 0.36, 16.58], [1.04, 2.01, 16.58], [1.04, 4.39, 17.86], [3.42, 2.74, 17.86], [0.0, 1.19, 17.95], [2.23, 3.56, 19.12], [1.01, 1.99, 19.33], [3.45, 0.39, 19.33], [1.22, 4.36, 20.74], [3.24, 2.76, 20.74], [0.0, 1.19, 20.96], [2.23, 3.56, 22.12], [1.19, 2.01, 22.21], [3.27, 0.36, 22.21], [3.26, 2.74, 23.51], [1.17, 4.38, 23.49], [2.22, 1.17, 23.62], [4.43, 3.57, 24.74], [3.2, 0.37, 25.01], [1.22, 2.03, 24.98], [3.52, 2.71, 26.43], [0.87, 4.53, 26.37], [2.17, 1.27, 26.68], [0.01, 3.67, 27.7], [3.15, 0.23, 27.94], [1.18, 2.28, 27.93], [1.18, 9.37, 6.53], [3.28, 7.25, 6.53], [0.0, 5.94, 6.89], [2.23, 8.31, 7.71], [0.96, 6.83, 8.07], [3.5, 5.04, 8.07], [1.24, 9.15, 9.45], [3.22, 7.47, 9.45], [4.46, 5.94, 9.75], [2.23, 8.31, 10.82], [1.19, 6.77, 10.96], [3.27, 5.1, 10.96], [3.27, 7.49, 12.24], [1.19, 9.13, 12.24], [2.23, 5.94, 12.32], [0.0, 8.31, 13.49], [3.24, 5.14, 13.7], [1.22, 6.74, 13.7], [3.45, 7.51, 15.11], [1.01, 9.11, 15.11], [2.23, 5.94, 15.33], [0.0, 8.31, 16.49], [3.42, 5.11, 16.58], [1.04, 6.76, 16.58], [1.04, 9.13, 17.86], [3.42, 7.49, 17.86], [0.0, 5.94, 17.95], [2.23, 8.31, 19.12], [1.01, 6.74, 19.33], [3.45, 5.14, 19.33], [1.22, 9.11, 20.74], [3.24, 7.51, 20.74], [0.0, 5.94, 20.96], [2.23, 8.31, 22.12], [1.19, 6.76, 22.21], [3.27, 5.11, 22.21], [3.27, 7.46, 23.46], [1.21, 9.15, 23.45], [2.22, 5.92, 23.57], [0.01, 8.32, 24.63], [3.18, 5.13, 24.96], [1.23, 6.76, 24.91], [3.58, 7.42, 26.34], [1.04, 9.14, 26.27], [2.19, 6.0, 26.58], [0.09, 8.33, 27.51], [3.11, 4.91, 27.73], [1.32, 7.11, 27.99], [1.18, 14.12, 6.53], [3.28, 12.0, 6.53], [0.0, 10.69, 6.89], [2.23, 13.06, 7.71], [0.96, 11.58, 8.07], [3.5, 9.79, 8.07], [1.24, 13.9, 9.45], [3.22, 12.22, 9.45], [4.46, 10.68, 9.75], [2.23, 13.06, 10.82], [1.19, 11.52, 10.96], [3.27, 9.85, 10.96], [3.27, 12.24, 12.24], [1.19, 13.88, 12.24], [2.23, 10.68, 12.32], [0.0, 13.06, 13.49], [3.24, 9.88, 13.7], [1.22, 11.48, 13.7], [3.45, 12.26, 15.11], [1.01, 13.86, 15.11], [2.23, 10.68, 15.33], [0.0, 13.06, 16.49], [3.42, 9.86, 16.58], [1.04, 11.51, 16.58], [1.04, 13.88, 17.86], [3.42, 12.24, 17.86], [0.0, 10.68, 17.95], [2.23, 13.06, 19.12], [1.01, 11.48, 19.33], [3.45, 9.88, 19.33], [1.22, 13.86, 20.74], [3.24, 12.26, 20.74], [0.0, 10.68, 20.96], [2.23, 13.06, 22.12], [1.19, 11.51, 22.21], [3.27, 9.86, 22.21], [3.3, 12.24, 23.49], [1.2, 13.89, 23.5], [2.25, 10.71, 23.59], [0.04, 13.04, 24.75], [3.28, 9.85, 24.91], [1.28, 11.51, 24.96], [3.56, 12.13, 26.38], [0.91, 13.91, 26.46], [2.36, 10.59, 26.66], [0.02, 12.91, 27.72], [3.37, 9.57, 27.94], [1.29, 11.59, 27.74], [1.18, 18.87, 6.53], [3.28, 16.75, 6.53], [0.0, 15.43, 6.89], [2.23, 17.81, 7.71], [0.96, 16.33, 8.07], [3.5, 14.54, 8.07], [1.24, 18.65, 9.45], [3.22, 16.97, 9.45], [4.46, 15.43, 9.75], [2.23, 17.81, 10.82], [1.19, 16.26, 10.96], [3.27, 14.6, 10.96], [3.27, 16.98, 12.24], [1.19, 18.63, 12.24], [2.23, 15.43, 12.32], [0.0, 17.81, 13.49], [3.24, 14.63, 13.7], [1.22, 16.23, 13.7], [3.45, 17.01, 15.11], [1.01, 18.61, 15.11], [2.23, 15.43, 15.33], [0.0, 17.81, 16.49], [3.42, 14.61, 16.58], [1.04, 16.26, 16.58], [1.04, 18.63, 17.86], [3.42, 16.98, 17.86], [0.0, 15.43, 17.95], [2.23, 17.81, 19.12], [1.01, 16.23, 19.33], [3.45, 14.63, 19.33], [1.22, 18.61, 20.74], [3.24, 17.01, 20.74], [0.0, 15.43, 20.96], [2.23, 17.81, 22.12], [1.19, 16.26, 22.21], [3.27, 14.61, 22.21], [3.27, 16.99, 23.53], [1.17, 18.63, 23.52], [2.24, 15.43, 23.64], [4.45, 17.8, 24.78], [3.22, 14.59, 25.01], [1.23, 16.25, 25.02], [3.51, 16.93, 26.46], [0.89, 18.72, 26.45], [2.23, 15.39, 26.7], [0.01, 17.8, 27.73], [3.16, 14.29, 28.06], [1.19, 16.38, 27.84], [2.44, 0.37, 50.41], [0.21, 18.11, 51.12], [0.22, 16.63, 48.91], [2.44, 15.12, 48.82], [2.45, 0.79, 46.71], [0.21, 18.24, 46.76], [0.21, 16.63, 44.64], [2.44, 15.1, 44.64], [2.44, 13.46, 42.55], [0.21, 18.27, 42.55], [0.21, 16.63, 40.45], [2.44, 15.1, 40.45], [2.44, 0.8, 38.35], [0.21, 18.27, 38.35], [0.21, 16.63, 36.25], [2.44, 15.1, 36.25], [2.43, 0.79, 34.2], [0.2, 18.35, 34.28], [0.25, 16.71, 32.25], [2.47, 15.31, 32.26], [2.59, 0.6, 30.17], [0.35, 18.25, 30.17], [2.44, 13.04, 50.41], [0.21, 11.78, 51.12], [0.22, 10.3, 48.91], [2.44, 8.79, 48.82], [2.45, 13.45, 46.71], [0.21, 11.91, 46.76], [0.21, 10.3, 44.64], [2.44, 8.77, 44.64], [2.44, 7.13, 42.55], [0.21, 11.93, 42.55], [0.21, 10.3, 40.45], [2.44, 8.77, 40.45], [2.44, 13.46, 38.35], [0.21, 11.93, 38.35], [0.21, 10.3, 36.25], [2.44, 8.77, 36.25], [2.46, 13.4, 34.15], [0.22, 11.83, 34.06], [0.21, 10.29, 31.8], [2.43, 8.68, 31.75], [2.39, 13.8, 30.15], [0.12, 12.44, 30.19], [2.44, 6.7, 50.41], [0.21, 5.45, 51.12], [0.22, 3.97, 48.91], [2.44, 2.46, 48.82], [2.45, 7.12, 46.71], [0.21, 5.58, 46.76], [0.21, 3.97, 44.64], [2.44, 2.44, 44.64], [2.44, 0.8, 42.55], [0.21, 5.6, 42.55], [0.21, 3.97, 40.45], [2.44, 2.44, 40.45], [2.44, 7.13, 38.35], [0.21, 5.6, 38.35], [0.21, 3.97, 36.25], [2.44, 2.44, 36.25], [2.44, 7.22, 34.06], [0.21, 5.67, 34.2], [0.2, 3.85, 32.29], [2.44, 2.4, 32.11], [2.34, 6.5, 30.1], [0.17, 5.05, 30.01]], "largest_force_eV_per_A": 0.064}, "notes_on_the_results": {"warnings": ["r²SCAN all but closes InAs's gap, so its edges are less sure."]}, "run_times": ["structure search with the learned potential PET-MAD and D3 (258 atoms): 615 s on 16 vCPUs (AMD EPYC).", "r²SCAN+rVV10 potentials and edges of a bulk crystal in our DFT code, 2 runs (2 to 24 atoms): 4 to 7 s each on 16 vCPUs (AMD EPYC).", "HSE06 band edges of a bulk crystal in our DFT code (24 atoms): 12 s on 60 vCPUs (AMD EPYC).", "HSE06 band edges of a bulk crystal in our DFT code (2 atoms): 6 s on 16 vCPUs (AMD EPYC).", "r²SCAN+rVV10 relaxation of a slab in our DFT code, 3 runs (66 to 258 atoms): 120 to 1,761 s each on 16 vCPUs (AMD EPYC, Intel Xeon).", "r²SCAN+rVV10 single point of a slab in our DFT code (258 atoms): 286 s on 60 vCPUs (Intel Xeon).", "r²SCAN+rVV10 single point of a slab in our DFT code, 2 runs (66 to 192 atoms): 67 to 216 s each on 16 vCPUs (Intel Xeon)."]}